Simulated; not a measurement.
{"formula": "Mg2Rh4AlGe", "space_group": "P4/mmm", "property": "orbital make-up of the electronic states", "method": {"name": "r²SCAN, with Löwdin's projections of the states", "program": "our DFT code", "known_error": "In our tests on 61 crystals, our DFT code and VASP agreed within 0.05 eV on a centre and 1 point on a share nine times in ten, but another choice of orbitals often changes a share by 10 to 60% of itself, and typically moves a centre by 0.1 eV, or by 0.3 for an early metal's d and 0.7 for a metal's p."}, "notes": ["Our DFT code projects the states on free atoms' orbitals, made orthogonal by Löwdin's method, and our own script averages over energy, so counts and shares are approximate.", "A shell's centre is the mean energy of the middle 80% of its filled states, over all its element's atoms, and its marks are the means around their 10% and 90% points. Its count includes its share of the bonds, so a formally empty shell has one too.", "Energies are from the Fermi level, and states are counted down to −12 eV, or −17 for Al 3p, Ge 4s and Ge 4p. A shell may have gaps between its marks, so its centre is a mean and needn't be a level. Weight in a distant band can pull a mark far out, and the centre too.", "Densities of states are of both spins, and are converged to about 5%, except beside narrow peaks and in dips. Those at the Fermi level are averaged over about 0.1 eV, so beside a steep edge they take in its tail.", "The rest of the states lies in shells that aren't named, such as most elements' outer s, or in no orbital, as between the atoms. Most metals' empty p shells aren't projected on, so their neighbours' counts and shares take in part of that weight."], "structure": {"cell": {"a": 4.271, "c": 6.044}, "sites": [["Mg", "1a", 0, 0, 0], ["Mg", "1d", 0.5, 0.5, 0.5], ["Rh", "4i", 0, 0.5, 0.2478], ["Al", "1b", 0, 0, 0.5], ["Ge", "1c", 0.5, 0.5, 0]], "relaxed_in": "r²SCAN", "starting_structure": "a guess, made by putting other elements into another crystal's structure, and relaxing or resizing it with learned potentials"}, "values": {"filled_shells": {"Rh 4d": {"electrons_per_atom": 8.6, "centre_eV": -2.7, "lower_mark_eV": -4.8, "upper_mark_eV": -1.2}, "Al 3p": {"electrons_per_atom": 2.3, "centre_eV": -3.72, "lower_mark_eV": -5.9, "upper_mark_eV": -1.2}, "Ge 4s": {"electrons_per_atom": 1.4, "centre_eV": -9.85, "lower_mark_eV": -10.7, "upper_mark_eV": -4.6}, "Ge 4p": {"electrons_per_atom": 2.9, "centre_eV": -4.49, "lower_mark_eV": -6.1, "upper_mark_eV": -1.5}}, "states_at_the_fermi_level_per_eV_per_atom": 0.19, "mean_states_per_eV_per_atom_in_ranges_from_the_fermi_level": {"−1.5 to 0 eV": 0.56, "−0.3 to 0 eV": 0.21, "0 to 0.3 eV": 0.15, "0 to 1.5 eV": 0.34}, "shares_at_the_fermi_level_percent": {"Rh 4d": 68, "Ge 4p": 9, "Al 3p": 7, "Ge 4s": 1, "the rest": 14}, "states_at_the_fermi_level_per_eV_per_atom_of_its_element": {"Rh 4d": 0.25, "Al 3p": 0.11, "Ge 4s": 0.021, "Ge 4p": 0.13}}, "ground_state": {"method": "r²SCAN", "program": "our DFT code", "energy_above_hull_meV_per_atom": 0, "magnetic_order": "none"}, "notes_on_the_results": {"notes": ["Within 1.5 eV of the Fermi level the density of states, per eV and atom and averaged over about 0.1 eV, is highest (1.49) at the lower end of that range. Within 1.5 eV of the Fermi level it is lowest (0.14) at +0.20 eV."]}, "run_times": {"this_property": ["Our DFT code, r²SCAN single point with density of states (8 atoms, 384 k-points, 2,475-point k-mesh for the density of states): 33 s on 4 vCPUs (AMD EPYC)."]}}